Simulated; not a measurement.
{"material": "C2/m As₂Te₃(001) on Pbca PdS₂(001)", "family": "junctions of semiconductors and insulators", "design": {"substrate": "PdS2", "film": "As2Te3", "fit": 1}, "method": "One abrupt interface between two stoichiometric slabs in vacuum, at 0 K, with the film strained to the substrate. Indices are on the axes of each space group's standard setting. Each crystal was relaxed beforehand in r²SCAN+rVV10 in VASP. The learned potential PET-MAD ranked its faces and endings, and with D3 chose the arrangement, and but for magnetic metals and some other magnets set the film's thinning and inner displacements and each slab's far face, which DFT holds as they are. r²SCAN+rVV10 in our DFT code (PAW, 480 eV, dipole correction) relaxed up to 6 Å on each side of the interface, and the same atoms of each slab alone, for up to three pairs of endings. The values are those of the pair with the highest work of separation less the cost of its two cuts, which is the potential's less what the bare slabs gain in DFT. Band edges are those of the unstrained bulk crystals in HSE06, plus any spin–orbit shift from r²SCAN in VASP, lined up by the atoms' potentials in each slab's middle, and followed to the interface along any field there.", "check_against_measurements": {"summary": "The valence offsets were compared with published measurements on 103 pairs, whatever face was measured, and the conduction offsets on 40, many of them derived from measured gaps. They were 0.91 and 0.93 eV off (root mean square). Half of the valence offsets were within 0.38 eV, but 19 missed by over 1 eV, and the worst by 3.9 eV. Sorted afterwards, those with a face that is said to be made neutral by a partly filled plane, or with a warning of a field, did no better than predicting no change, and those with a gap of over 6 eV were about 1.2 eV off. The work and the dipole are unchecked. About a fifth of the library was added after this comparison: most of its magnets, ordered alloys and semimetals, every crystal of over 24 atoms, and those with Pr, Nd or a noble gas.", "properties": {"valence offset": {"bar": "missed, with a mean error in a change of 0.92 eV, against a bar of 0.35 and 1.76 for predicting no change", "least_change_taken_as_resolved": "0.95 eV"}, "conduction offset": {"bar": "missed, with a mean error in a change of 0.70 eV, against a bar of 0.35 and 1.42 for predicting no change", "least_change_taken_as_resolved": "0.95 eV"}}}, "known_limit": "Our DFT code often warns that a k-mesh, which is shifted off Γ, lacks the crystal's symmetry. For 107 bulk crystals with that warning, the HSE06 gaps were within 0.1 eV of VASP's. Its effect on the slabs is untested.", "warnings": ["Spin–orbit coupling may close or invert As₂Te₃'s gap, which these edges don't allow for, so they may be out by a few tenths of an eV.", "Nothing tests how far the two crystals would react in time, or whether this interface could be grown. Other faces, endings or oxygen contents can give very different values."], "substrate": {"formula": "PdS2", "space_group": "Pbca", "lattice_lengths_A": [5.48, 5.559, 7.543], "face": "(001)", "cells_in_the_ending": 1, "outer_planes_before_relaxing": "S₂, Pd₂ at 0.6 Å, S₂ at 1.2 Å", "on_the_relaxed_bare_face": "each element's outermost atom lies at a depth of 0.0 Å for S and 0.7 Å for Pd", "hse06_gap_eV": 0.91, "r2scan_rvv10_gap_without_spin_orbit_coupling_eV": 0.12, "spin_orbit_coupling_included": true, "bare_ionisation_energy_eV": 5.36, "bare_electron_affinity_eV": 4.45}, "film": {"formula": "As2Te3", "space_group": "C2/m", "lattice_lengths_A": [14.653, 4.022, 10.022], "face": "(001)", "cells_in_the_ending": 1, "outer_planes_before_relaxing": "As, Te at 1.0 Å, Te at 1.5 Å, As at 3.0 Å", "on_the_relaxed_bare_face": "each element's outermost atom lies at a depth of 0.0 Å for As and 0.8 Å for Te", "note": "The lattice lengths are the unstrained crystal's, and the bare levels the strained film's.", "hse06_gap_eV": 0.67, "r2scan_rvv10_gap_without_spin_orbit_coupling_eV": 0.57, "spin_orbit_coupling_included": true, "bare_ionisation_energy_eV": 4.93, "bare_electron_affinity_eV": 4.26}, "fit": "3 cells of As₂Te₃(001) on 3 of PdS₂(001), with [110] along [110], in 91.4 Å² and 198 atoms; the film is strained by +3.9% and −0.5% in the plane and −1.4% along its normal", "values": {"valence_offset_eV": 0.35, "conduction_offset_eV": 0.11, "work_of_separation_J_per_m2": 0.35, "shortest_distance_across_A": 3.07, "interface_dipole_eV": -0.08, "alignment": "between types I and II, as the two conduction edges are nearly level"}, "standard_errors": {}, "definitions": {"valence_offset_eV": "The film's valence edge less the substrate's.", "conduction_offset_eV": "The film's conduction edge less the substrate's.", "work_of_separation_J_per_m2": "The energy to part the interface into two relaxed slabs, with the film still strained.", "shortest_distance_across_A": "The shortest distance between an atom of the substrate and one of the film.", "interface_dipole_eV": "How far joining raises the film's levels against the substrate's, from where a common vacuum level puts them."}, "search": ["the learned potential PET-MAD, with D3's dispersion, relaxed 32 placings, and has a work of separation of 0.38 J/m² for this one", "PdS₂ ends, before relaxing and in one cell of its face, in S₂, Pd₂ at 0.6 Å, S₂ at 1.2 Å", "As₂Te₃ ends, before relaxing and in one cell of its face, in As, Te at 1.0 Å, Te at 1.5 Å, As at 3.0 Å"], "other_endings": [], "bonding": "shortest distance across 3.07 Å (As–S, the film's atom first); contacts within 1.17 times their covalent radii and 0.7 Å of both atoms' shortest: none", "structure": {"cell_A": [[5.48, 5.559, 0.0], [-10.96, 5.559, 0.0], [0.0, 0.0, 64.0]], "symbols": "S S Pd Pd S S S S Pd Pd S S S S Pd Pd S S S S Pd Pd S S S S Pd Pd S S S S Pd Pd S S S S Pd Pd S S S S Pd Pd S S S S Pd Pd S S S S Pd Pd S S S S Pd Pd S S S S Pd Pd S S S S Pd Pd S S S S Pd Pd S S S S Pd Pd S S S S Pd Pd S S S S Pd Pd S S S S Pd Pd S S As Te Te As Te Te As Te Te As As Te Te As Te Te As Te Te As As Te Te As Te Te As Te Te As As Te Te As Te Te As Te Te As As Te Te As Te Te As Te Te As As Te Te As Te Te As Te Te As As Te Te As Te Te As Te Te As As Te Te As Te Te As Te Te As As Te Te As Te Te As Te Te As", "substrate_atoms": 108, "positions_from_the_learned_potential_A": [[-6.05, 4.93, 6.72], [-2.17, 7.71, 6.72], [-2.73, 5.54, 7.36], [-5.49, 8.32, 7.37], [-4.9, 6.16, 7.95], [-3.32, 8.94, 7.95], [-2.16, 6.17, 10.46], [-6.06, 3.39, 10.46], [-5.48, 5.56, 11.07], [-2.74, 8.34, 11.07], [-8.79, 4.95, 11.68], [-4.91, 7.73, 11.68], [-6.05, 4.95, 14.22], [-2.17, 7.73, 14.22], [-2.74, 5.56, 14.84], [-5.48, 8.34, 14.84], [-4.91, 6.17, 15.46], [-3.31, 8.95, 15.46], [-2.17, 6.17, 17.99], [-6.05, 3.39, 17.99], [-5.48, 5.56, 18.61], [-2.74, 8.34, 18.61], [-8.79, 4.95, 19.23], [-4.91, 7.73, 19.23], [-6.05, 4.95, 21.76], [-2.17, 7.73, 21.76], [-2.74, 5.56, 22.37], [-5.48, 8.34, 22.38], [-4.9, 6.17, 22.99], [-3.32, 8.95, 23.0], [-2.18, 6.19, 25.57], [-6.06, 3.42, 25.53], [-5.47, 5.58, 26.16], [-2.74, 8.36, 26.2], [-8.79, 4.99, 26.75], [-4.92, 7.74, 26.8], [-6.05, 10.48, 6.72], [-7.65, 7.71, 6.72], [-8.21, 5.54, 7.36], [-0.01, 2.76, 7.37], [0.58, 0.6, 7.95], [2.16, 3.38, 7.95], [-7.64, 6.17, 10.46], [-6.06, 8.95, 10.46], [0.0, 0.0, 11.07], [2.74, 2.78, 11.07], [2.17, 4.95, 11.68], [0.57, 2.17, 11.68], [-6.05, 10.51, 14.22], [-7.65, 7.73, 14.22], [-8.22, 5.56, 14.84], [0.0, 2.78, 14.84], [0.57, 0.61, 15.46], [2.17, 3.39, 15.46], [-7.65, 6.17, 17.99], [-6.05, 8.95, 17.99], [0.0, 0.0, 18.61], [2.74, 2.78, 18.61], [2.17, 4.95, 19.23], [0.57, 2.17, 19.23], [-6.05, 10.51, 21.76], [-7.65, 7.73, 21.76], [-8.22, 5.56, 22.38], [-0.0, 2.78, 22.38], [0.58, 0.61, 23.0], [2.16, 3.4, 22.99], [-7.62, 6.18, 25.51], [-6.04, 8.96, 25.52], [-0.01, 0.02, 26.13], [2.74, 2.79, 26.07], [2.15, 4.92, 26.67], [0.57, 2.2, 26.72], [-0.57, 4.93, 6.72], [-2.17, 2.15, 6.72], [2.75, 5.54, 7.36], [-0.01, 8.32, 7.37], [0.58, 6.16, 7.95], [-3.32, 3.38, 7.95], [3.32, 6.17, 10.46], [-0.58, 3.39, 10.46], [0.0, 5.56, 11.07], [-2.74, 2.78, 11.07], [-3.31, 4.95, 11.68], [0.57, 7.73, 11.68], [-0.57, 4.95, 14.22], [-2.17, 2.17, 14.22], [2.74, 5.56, 14.84], [0.0, 8.34, 14.84], [0.57, 6.17, 15.46], [-3.31, 3.39, 15.46], [3.31, 6.17, 17.99], [-0.57, 3.39, 17.99], [0.0, 5.56, 18.61], [-2.74, 2.78, 18.61], [-3.31, 4.95, 19.23], [0.57, 7.73, 19.23], [-0.57, 4.95, 21.76], [-2.17, 2.17, 21.76], [2.74, 5.56, 22.37], [-5.48, 2.78, 22.37], [0.58, 6.18, 22.99], [-3.32, 3.4, 22.99], [3.31, 6.2, 25.51], [-0.6, 3.42, 25.5], [-0.01, 5.58, 26.11], [-2.75, 2.8, 26.15], [-3.32, 4.97, 26.82], [0.57, 7.74, 26.76], [-5.95, 9.51, 57.28], [0.24, 3.62, 56.43], [3.67, 5.83, 55.87], [2.41, 3.43, 54.49], [-9.73, 6.76, 53.41], [1.05, 5.23, 52.76], [-0.15, 2.99, 51.69], [4.07, 6.26, 50.22], [2.08, 2.88, 49.79], [-10.04, 6.3, 48.75], [0.95, 5.02, 47.54], [-0.2, 2.88, 46.51], [3.29, 5.06, 46.07], [2.01, 2.76, 44.61], [-10.14, 6.06, 43.56], [0.64, 4.53, 42.9], [-0.56, 2.28, 41.84], [3.66, 5.54, 40.37], [1.67, 2.17, 39.95], [-10.44, 5.59, 38.9], [0.55, 4.31, 37.7], [-0.61, 2.16, 36.67], [2.88, 4.34, 36.23], [1.61, 2.05, 34.76], [-10.52, 5.35, 33.72], [0.25, 3.84, 33.07], [-0.95, 1.62, 32.0], [3.24, 4.79, 30.66], [1.23, 1.4, 30.09], [-5.44, 10.39, 29.17], [-2.3, 7.66, 57.28], [-7.06, 7.33, 56.43], [-3.63, 9.53, 55.87], [-4.9, 7.14, 54.49], [-6.08, 4.91, 53.41], [-6.26, 8.94, 52.76], [-7.46, 6.7, 51.69], [-3.24, 9.96, 50.22], [-5.23, 6.59, 49.79], [-6.38, 4.45, 48.75], [-6.36, 8.73, 47.54], [-7.51, 6.59, 46.51], [-4.02, 8.76, 46.07], [-5.3, 6.47, 44.61], [-6.49, 4.21, 43.56], [-6.66, 8.24, 42.9], [-7.86, 5.98, 41.84], [-3.64, 9.25, 40.37], [-5.63, 5.87, 39.95], [-6.79, 3.73, 38.9], [-6.76, 8.01, 37.7], [-7.91, 5.87, 36.67], [-4.42, 8.04, 36.23], [-5.7, 5.75, 34.76], [-6.88, 3.5, 33.72], [-7.08, 7.52, 33.04], [-8.26, 5.28, 31.94], [-4.08, 8.47, 30.56], [-6.12, 5.06, 29.93], [-1.78, 8.4, 29.12], [1.36, 5.81, 57.28], [-3.41, 5.48, 56.43], [0.02, 7.68, 55.87], [-1.25, 5.28, 54.49], [-2.43, 3.06, 53.41], [-2.6, 7.09, 52.76], [-3.81, 4.85, 51.69], [0.41, 8.11, 50.22], [-1.58, 4.74, 49.79], [-2.73, 2.6, 48.75], [-2.7, 6.88, 47.54], [-3.85, 4.73, 46.51], [-0.37, 6.91, 46.07], [-1.64, 4.62, 44.61], [-2.84, 2.36, 43.56], [-3.01, 6.39, 42.9], [-4.21, 4.13, 41.84], [0.01, 7.39, 40.37], [-1.98, 4.02, 39.95], [-3.13, 1.88, 38.9], [-3.11, 6.16, 37.7], [-4.26, 4.02, 36.67], [-0.77, 6.19, 36.23], [-2.05, 3.9, 34.76], [-3.25, 1.67, 33.72], [-3.43, 5.7, 33.06], [-4.62, 3.48, 31.96], [-0.4, 6.62, 30.64], [-2.39, 3.3, 30.11], [1.94, 6.68, 29.27]], "relaxed_positions_A": [[-6.05, 4.93, 6.72], [-2.17, 7.71, 6.72], [-2.73, 5.54, 7.36], [-5.49, 8.32, 7.37], [-4.9, 6.16, 7.95], [-3.32, 8.94, 7.95], [-2.16, 6.17, 10.46], [-6.06, 3.39, 10.46], [-5.48, 5.56, 11.07], [-2.74, 8.34, 11.07], [-8.79, 4.95, 11.68], [-4.91, 7.73, 11.68], [-6.05, 4.95, 14.22], [-2.17, 7.73, 14.22], [-2.74, 5.56, 14.84], [-5.48, 8.34, 14.84], [-4.91, 6.17, 15.46], [-3.31, 8.95, 15.46], [-2.17, 6.17, 17.99], [-6.05, 3.39, 17.99], [-5.48, 5.56, 18.61], [-2.74, 8.34, 18.61], [-8.79, 4.95, 19.23], [-4.91, 7.73, 19.23], [-6.05, 4.95, 21.76], [-2.17, 7.73, 21.76], [-2.74, 5.56, 22.38], [-5.48, 8.34, 22.39], [-4.9, 6.17, 23.0], [-3.31, 8.95, 23.0], [-2.2, 6.2, 25.55], [-6.07, 3.42, 25.52], [-5.49, 5.58, 26.15], [-2.76, 8.36, 26.18], [-8.81, 4.99, 26.74], [-4.94, 7.75, 26.79], [-6.05, 10.48, 6.72], [-7.65, 7.71, 6.72], [-8.21, 5.54, 7.36], [-0.01, 2.76, 7.37], [0.58, 0.6, 7.95], [2.16, 3.38, 7.95], [-7.64, 6.17, 10.46], [-6.06, 8.95, 10.46], [0.0, 0.0, 11.07], [2.74, 2.78, 11.07], [2.17, 4.95, 11.68], [0.57, 2.17, 11.68], [-6.05, 10.51, 14.22], [-7.65, 7.73, 14.22], [-8.22, 5.56, 14.84], [0.0, 2.78, 14.84], [0.57, 0.61, 15.46], [2.17, 3.39, 15.46], [-7.65, 6.17, 17.99], [-6.05, 8.95, 17.99], [0.0, 0.0, 18.61], [2.74, 2.78, 18.61], [2.17, 4.95, 19.23], [0.57, 2.17, 19.23], [-6.05, 10.51, 21.76], [-7.65, 7.73, 21.76], [-8.22, 5.56, 22.39], [-0.0, 2.78, 22.39], [0.58, 0.61, 23.01], [2.16, 3.39, 23.0], [-7.64, 6.18, 25.48], [-6.05, 8.96, 25.49], [-0.02, 0.03, 26.1], [2.72, 2.79, 26.02], [2.14, 4.92, 26.67], [0.55, 2.21, 26.71], [-0.57, 4.93, 6.72], [-2.17, 2.15, 6.72], [2.75, 5.54, 7.36], [-0.01, 8.32, 7.37], [0.58, 6.16, 7.95], [-3.32, 3.38, 7.95], [3.32, 6.17, 10.46], [-0.58, 3.39, 10.46], [0.0, 5.56, 11.07], [-2.74, 2.78, 11.07], [-3.31, 4.95, 11.68], [0.57, 7.73, 11.68], [-0.57, 4.95, 14.22], [-2.17, 2.17, 14.22], [2.74, 5.56, 14.84], [0.0, 8.34, 14.84], [0.57, 6.17, 15.46], [-3.31, 3.39, 15.46], [3.31, 6.17, 17.99], [-0.57, 3.39, 17.99], [0.0, 5.56, 18.61], [-2.74, 2.78, 18.61], [-3.31, 4.95, 19.23], [0.57, 7.73, 19.23], [-0.57, 4.95, 21.76], [-2.17, 2.17, 21.76], [2.74, 5.56, 22.39], [-5.48, 2.78, 22.39], [0.57, 6.17, 23.0], [-3.32, 3.39, 23.0], [3.3, 6.2, 25.5], [-0.62, 3.42, 25.47], [-0.02, 5.58, 26.09], [-2.77, 2.81, 26.14], [-3.33, 4.97, 26.82], [0.55, 7.73, 26.78], [-5.95, 9.48, 57.29], [0.25, 3.59, 56.44], [3.68, 5.8, 55.89], [2.41, 3.4, 54.5], [-9.73, 6.73, 53.43], [1.05, 5.2, 52.77], [-0.15, 2.96, 51.7], [4.07, 6.23, 50.23], [2.08, 2.85, 49.81], [-10.03, 6.27, 48.76], [0.95, 4.99, 47.56], [-0.2, 2.85, 46.52], [3.29, 5.02, 46.09], [2.01, 2.73, 44.62], [-10.14, 6.03, 43.58], [0.65, 4.5, 42.91], [-0.55, 2.24, 41.86], [3.67, 5.51, 40.38], [1.68, 2.13, 39.96], [-10.44, 5.55, 38.92], [0.55, 4.28, 37.71], [-0.6, 2.13, 36.68], [2.89, 4.31, 36.24], [1.61, 2.02, 34.78], [-10.5, 5.33, 33.67], [0.25, 3.83, 33.09], [-0.92, 1.64, 31.98], [3.28, 4.79, 30.71], [1.26, 1.4, 30.06], [-5.41, 10.35, 29.23], [-2.29, 7.63, 57.29], [-7.06, 7.3, 56.44], [-3.63, 9.5, 55.89], [-4.9, 7.11, 54.5], [-6.08, 4.88, 53.43], [-6.25, 8.91, 52.77], [-7.46, 6.67, 51.7], [-3.24, 9.93, 50.23], [-5.23, 6.56, 49.81], [-6.38, 4.42, 48.76], [-6.35, 8.7, 47.56], [-7.51, 6.56, 46.52], [-4.02, 8.73, 46.09], [-5.29, 6.44, 44.62], [-6.49, 4.18, 43.58], [-6.66, 8.21, 42.91], [-7.86, 5.95, 41.86], [-3.64, 9.22, 40.38], [-5.63, 5.84, 39.96], [-6.78, 3.7, 38.92], [-6.76, 7.98, 37.71], [-7.91, 5.84, 36.68], [-4.42, 8.01, 36.24], [-5.7, 5.72, 34.78], [-6.85, 3.48, 33.66], [-7.07, 7.52, 33.06], [-8.25, 5.32, 31.94], [-4.05, 8.47, 30.67], [-6.09, 5.07, 29.92], [-1.76, 8.41, 29.18], [1.36, 5.77, 57.29], [-3.41, 5.44, 56.44], [0.02, 7.65, 55.89], [-1.24, 5.25, 54.5], [-2.42, 3.03, 53.43], [-2.6, 7.06, 52.77], [-3.8, 4.81, 51.7], [0.42, 8.08, 50.23], [-1.57, 4.7, 49.81], [-2.73, 2.57, 48.76], [-2.7, 6.85, 47.56], [-3.85, 4.7, 46.52], [-0.36, 6.88, 46.09], [-1.64, 4.59, 44.62], [-2.83, 2.33, 43.58], [-3.01, 6.36, 42.91], [-4.21, 4.1, 41.86], [0.01, 7.36, 40.38], [-1.98, 3.99, 39.96], [-3.13, 1.85, 38.92], [-3.1, 6.13, 37.71], [-4.26, 3.99, 36.68], [-0.77, 6.16, 36.24], [-2.04, 3.87, 34.78], [-3.23, 1.65, 33.67], [-3.42, 5.69, 33.08], [-4.59, 3.5, 31.96], [-0.36, 6.62, 30.7], [-2.35, 3.31, 30.08], [1.96, 6.69, 29.29]], "largest_force_eV_per_A": 0.013}, "run_times": ["structure search with the learned potential PET-MAD and D3 (198 atoms): 421 s on 16 vCPUs (AMD EPYC).", "r²SCAN+rVV10 potentials and edges of a bulk crystal in our DFT code, 2 runs (10 to 12 atoms): 5 to 6 s each on 16 vCPUs (AMD EPYC).", "HSE06 band edges of a bulk crystal in our DFT code, 2 runs (10 to 12 atoms): 8 to 19 s each on 16 vCPUs (AMD EPYC).", "r²SCAN+rVV10 relaxation of a slab in our DFT code, 3 runs (90 to 198 atoms): 64 to 1,327 s each on 16 vCPUs (AMD EPYC, Intel Xeon).", "r²SCAN+rVV10 single point of a slab in our DFT code, 3 runs (90 to 198 atoms): 80 to 507 s each on 16 vCPUs (AMD EPYC, Intel Xeon)."]}